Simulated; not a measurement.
{"material": "Fm-3m PrH₂(111) on P2₁3 RuSi(100)", "family": "metals on semiconductors and insulators", "design": {"substrate": "RuSi", "film": "PrH2", "fit": 1}, "method": "One abrupt interface between two stoichiometric slabs in vacuum, at 0 K, with the film strained to the substrate. Indices are on the axes of each space group's standard setting. Each crystal was relaxed beforehand in r²SCAN+rVV10 in VASP. The learned potential PET-MAD ranked its faces and endings, and with D3 chose the arrangement, and but for magnetic metals and some other magnets set the film's thinning and inner displacements and each slab's far face, which DFT holds as they are. r²SCAN+rVV10 in our DFT code (PAW, 480 eV, dipole correction) relaxed up to 6 Å on each side of the interface, and the same atoms of each slab alone, for up to three pairs of endings. The values are those of the pair with the highest work of separation less the cost of its two cuts, which is the potential's less what the bare slabs gain in DFT. Band edges are those of the unstrained bulk crystals in HSE06, plus any spin–orbit shift from r²SCAN in VASP, lined up by the atoms' potentials in each slab's middle, and followed to the interface along any field there.", "check_against_measurements": {"summary": "The barriers were compared with published measurements on 249 pairs, whatever face was measured and with a pair's two barriers related by its measured gap, and were 0.45 eV off for electrons and 0.53 for holes (root mean square), with the largest misses on wide gaps. Their differences between two substrates under one metal beat predicting none, though for electrons only narrowly without the gaps of over 5 eV, but those between two metals on one substrate didn't: they were 0.44 eV off against 0.38, though 70% of those measured at 0.2 eV or more had the right sign. The works were compared with those of 62 pairs, mostly from liquid drops on ceramics or glass and then raised by 28% (the median by which the solid metals' calculated surface energies exceed their liquids' measured surface tensions), and were 0.76 J/m² too high on average, most of all on nitrides, SiC and diamond, and their differences were worse than predicting none (1.04 against 0.54 J/m²). The dipole is unchecked. Where two metals' barriers were calculated to differ by 0.65 eV or more, the measured difference was typically a third of that, so a ranking of metals is the calculation's, and may not hold in real contacts. The 25 electron barriers that were calculated at 0.6 eV or less, with 1.5 eV or more for holes, were 0.5 eV too low on average. About a fifth of the library was added after this comparison: most of its magnets, ordered alloys and semimetals, every crystal of over 24 atoms, and those with Pr, Nd or a noble gas. Eleven electron barriers with those metals, seven of them Cr's, were then 0.77 eV off, or 0.43 without Cr on BN, which was 2.2 eV too low. Three more were stopped unfinished.", "properties": {"electron barrier": {"bar": "missed, with an error in a change of substrate of 0.63 eV, against a bar of 0.40 and 1.31 for predicting no change", "least_change_taken_as_resolved": "0.65 eV"}, "hole barrier": {"bar": "missed, with an error in a change of substrate of 0.80 eV, against a bar of 0.40 and 1.71 for predicting no change", "least_change_taken_as_resolved": "0.8 eV"}}, "failed": {"a barrier's change between two metals on one substrate": "an error of 0.44 eV, against a bar of 0.40 and 0.38 for predicting no change", "work of separation": "an error in a change of 1.04 J/m², against a bar of 0.45 and 0.54 for predicting no change"}}, "known_limit": "Against measurements of liquid metals on crystals with a gap, this method's works of separation did worse than predicting no change. They are those of ideal, clean faces, and can be many times the measured ones, above all on diamond, SiC and nitrides.", "warnings": ["The 4f electrons of Pr are held in the core, as for a trivalent atom, by pslibrary's PAW files with an added f projector that was set by agreement with VASP.", "Nothing tests how far the two crystals would react in time, or whether this interface could be grown. Other faces, endings or oxygen contents can give very different values."], "caution": "Some of these results are doubtful; see the notes after them.", "substrate": {"formula": "RuSi", "space_group": "P2_13", "lattice_lengths_A": [4.701, 4.701, 4.701], "face": "(100)", "cells_in_the_ending": 1, "outer_planes_before_relaxing": "RuSi, RuSi at 1.1 Å, RuSi at 2.4 Å", "on_the_relaxed_bare_face": "each element's outermost atom lies at a depth of 0.0 Å for Ru and 0.1 Å for Si", "hse06_gap_eV": 0.7, "r2scan_rvv10_gap_without_spin_orbit_coupling_eV": 0.3, "spin_orbit_coupling_included": true, "bare_ionisation_energy_eV": 4.97, "bare_electron_affinity_eV": 4.27}, "film": {"formula": "PrH2", "space_group": "Fm-3m", "lattice_lengths_A": [5.542, 5.542, 5.542], "face": "(111)", "cells_in_the_ending": 1, "outer_planes_before_relaxing": "H, Pr at 0.8 Å, H at 1.6 Å", "on_the_relaxed_bare_face": "each element's outermost atom lies at a depth of 0.0 Å for H and 1.0 Å for Pr", "note": "The lattice lengths are the unstrained crystal's, and the bare levels the strained film's.", "bare_work_function_eV": 2.89}, "fit": "5 cells of PrH₂(111) on 3 of RuSi(100), with [1-21] along [011], in 66.3 Å² and 180 atoms; the film is strained by +1.8% and −2.0% in the plane and +0.1% along its normal", "values": {"electron_barrier_eV": 0.44, "hole_barrier_eV": 0.26, "work_of_separation_J_per_m2": 2.7, "shortest_distance_across_A": 1.7, "interface_dipole_eV": -1.82}, "standard_errors": {"electron_barrier_eV": 0.2, "hole_barrier_eV": 0.2, "interface_dipole_eV": 0.2}, "definitions": {"electron_barrier_eV": "The substrate's conduction edge less the Fermi level.", "hole_barrier_eV": "The Fermi level less the substrate's valence edge.", "work_of_separation_J_per_m2": "The energy to part the interface into two relaxed slabs, with the film still strained.", "shortest_distance_across_A": "The shortest distance between an atom of the substrate and one of the film.", "interface_dipole_eV": "How far joining raises the film's levels against the substrate's, from where a common vacuum level puts them.", "standard_errors": "Rough allowances for tied endings, a field in a slab, charge in r²SCAN's bands or a semimetal's gap on the k-mesh. They aren't statistical, and leave out the method's own error."}, "search": ["the learned potential PET-MAD, with D3's dispersion, relaxed 32 placings, and has a work of separation of 2.90 J/m² for this one", "RuSi ends, before relaxing and in one cell of its face, in RuSi, RuSi at 1.1 Å, RuSi at 2.4 Å", "PrH₂ ends, before relaxing and in one cell of its face, in H, Pr at 0.8 Å, H at 1.6 Å", "the potential has no spin, and was given La in place of Pr"], "other_endings": [], "bonding": "shortest distance across 1.70 Å (H–Ru, the film's atom first); contacts within 1.17 times their covalent radii and 0.7 Å of both atoms' shortest: H–Ru 4.5 per nm² at 1.70–1.72 Å, Pr–Si 12.1 per nm² at 2.94–3.33 Å, Pr–Ru 3.0 per nm² at 3.28–3.33 Å", "structure": {"cell_A": [[4.701, 4.701, 0.0], [-9.402, 4.701, 0.0], [0.0, 0.0, 48.0]], "symbols": "Ru Si Si Ru Ru Si Si Ru Ru Si Si Ru Ru Si Si Ru Ru Si Si Ru Ru Si Si Ru Ru Si Si Ru Ru Si Si Ru Ru Si Si Ru Ru Si Si Ru Ru Si Si Ru Ru Si Si Ru Ru Si Si Ru Ru Si Si Ru Ru Si Si Ru Ru Si Si Ru Ru Si Si Ru Ru Si Si Ru Ru Si Si Ru Ru Si Si Ru Ru Si Si Ru Ru Si Si Ru Ru Si Si Ru Ru Si Si Ru Ru Si Si Ru Ru Si Si Ru Ru Si Si Ru Ru Si Si Ru Ru Si Si Ru Ru Si Si Ru H Pr H H Pr H H Pr H H Pr H H Pr H H Pr H H Pr H H Pr H H Pr H H Pr H H Pr H H Pr H H Pr H H Pr H H Pr H H Pr H H Pr H H Pr H H Pr H H Pr H", "substrate_atoms": 120, "positions_from_the_learned_potential_A": [[-4.21, 6.71, 6.54], [-1.82, 7.5, 6.57], [-4.28, 9.04, 7.27], [-1.85, 5.18, 7.42], [-2.86, 7.62, 8.76], [-0.42, 6.64, 8.76], [-2.75, 5.13, 9.64], [-5.25, 4.15, 9.77], [-4.15, 6.49, 10.99], [-1.93, 7.47, 11.15], [-4.29, 8.99, 11.97], [-1.79, 5.27, 12.12], [-2.92, 7.62, 13.34], [-0.41, 6.64, 13.49], [-2.76, 5.11, 14.32], [-5.27, 4.14, 14.47], [-4.14, 6.49, 15.69], [-1.94, 7.46, 15.84], [-4.29, 8.99, 16.67], [-1.79, 5.27, 16.82], [-2.92, 7.62, 18.04], [-0.41, 6.64, 18.19], [-2.76, 5.11, 19.02], [-5.27, 4.14, 19.17], [-4.14, 6.49, 20.39], [-1.94, 7.46, 20.54], [-4.29, 8.99, 21.37], [-1.79, 5.27, 21.52], [-2.92, 7.62, 22.74], [-0.41, 6.64, 22.89], [-2.77, 5.12, 23.71], [-5.25, 4.14, 23.85], [-4.13, 6.47, 25.09], [-1.93, 7.46, 25.2], [-4.31, 8.95, 26.03], [-1.8, 5.26, 26.2], [-2.88, 7.57, 27.41], [-0.5, 6.68, 27.75], [-2.87, 5.24, 28.32], [-5.36, 4.39, 28.55], [0.49, 2.01, 6.54], [-6.52, 7.5, 6.57], [0.42, 4.34, 7.27], [-6.55, 5.18, 7.42], [1.84, 2.91, 8.76], [-5.13, 6.64, 8.76], [-7.45, 5.13, 9.64], [-5.25, 8.85, 9.77], [0.55, 1.79, 10.99], [-6.64, 7.47, 11.15], [0.41, 4.29, 11.97], [-6.49, 5.27, 12.12], [1.79, 2.92, 13.34], [-5.11, 6.64, 13.49], [-7.46, 5.11, 14.32], [4.14, 4.14, 14.47], [0.56, 1.79, 15.69], [2.76, 2.76, 15.84], [0.41, 4.29, 16.67], [-6.49, 5.27, 16.82], [1.79, 2.92, 18.04], [-5.11, 6.64, 18.19], [-7.46, 5.11, 19.02], [4.14, 4.14, 19.17], [0.56, 1.79, 20.39], [2.76, 2.76, 20.54], [0.41, 4.29, 21.37], [-6.49, 5.27, 21.52], [1.79, 2.92, 22.74], [-5.11, 6.64, 22.89], [-7.46, 5.11, 23.71], [4.14, 4.14, 23.85], [0.55, 1.78, 25.07], [2.75, 2.76, 25.17], [0.41, 4.3, 26.07], [-6.5, 5.27, 26.11], [1.84, 2.86, 27.36], [-5.11, 6.64, 27.63], [-7.69, 5.23, 28.16], [4.15, 4.29, 28.44], [0.49, 6.71, 6.54], [-1.82, 2.8, 6.57], [-4.28, 4.34, 7.27], [2.85, 5.18, 7.42], [-2.86, 2.91, 8.76], [-0.42, 1.94, 8.76], [1.95, 5.13, 9.64], [-0.55, 4.15, 9.77], [0.55, 6.49, 10.99], [-1.93, 2.77, 11.15], [-4.29, 4.29, 11.97], [2.92, 5.27, 12.12], [-2.92, 2.92, 13.34], [-0.41, 1.94, 13.49], [1.94, 5.11, 14.32], [-0.56, 4.14, 14.47], [0.56, 6.49, 15.69], [-1.94, 2.76, 15.84], [-4.29, 4.29, 16.67], [2.92, 5.27, 16.82], [-2.92, 2.92, 18.04], [-0.41, 1.94, 18.19], [1.94, 5.11, 19.02], [-0.56, 4.14, 19.17], [0.56, 6.49, 20.39], [-1.94, 2.76, 20.54], [-4.29, 4.29, 21.37], [2.92, 5.27, 21.52], [-2.92, 2.92, 22.74], [-0.41, 1.94, 22.89], [1.92, 5.13, 23.71], [-0.57, 4.14, 23.87], [0.56, 6.52, 25.11], [-1.98, 2.83, 25.29], [-4.29, 4.25, 26.1], [2.88, 5.29, 26.15], [-2.96, 2.86, 27.56], [-0.41, 1.93, 27.53], [1.78, 5.15, 28.27], [-0.51, 4.17, 28.48], [-8.35, 5.52, 41.46], [-0.18, 5.23, 40.52], [0.47, 3.06, 39.74], [-0.17, 5.24, 38.18], [0.48, 3.06, 37.29], [-8.27, 5.59, 36.43], [0.5, 3.09, 34.84], [-8.24, 5.61, 33.99], [-0.08, 5.28, 33.3], [-8.26, 5.55, 31.53], [-6.7, 7.13, 30.46], [0.17, 3.5, 29.92], [-1.77, 3.64, 41.46], [-3.0, 8.05, 40.52], [-2.35, 5.88, 39.74], [-2.99, 8.06, 38.18], [-2.34, 5.88, 37.29], [-1.69, 3.71, 36.43], [-2.37, 5.84, 34.89], [-1.69, 3.67, 34.02], [-2.95, 8.19, 33.13], [-1.37, 3.79, 31.69], [-0.08, 5.61, 30.85], [-2.24, 6.04, 32.19], [1.99, 4.58, 41.46], [-3.94, 4.29, 40.52], [-3.29, 2.12, 39.74], [-3.93, 4.3, 38.18], [-3.28, 2.12, 37.29], [2.07, 4.65, 36.43], [-3.31, 2.11, 34.87], [2.11, 4.67, 33.98], [-3.91, 4.35, 33.39], [2.07, 4.59, 31.53], [-1.06, 1.63, 30.6], [-3.04, 2.21, 32.08], [-4.59, 6.46, 41.46], [-1.12, 1.47, 40.52], [-5.17, 8.7, 39.74], [-1.11, 1.47, 38.18], [-5.16, 8.7, 37.29], [-4.51, 6.53, 36.43], [-5.14, 8.73, 34.84], [-4.51, 6.57, 33.98], [-0.96, 1.53, 33.14], [-4.6, 6.52, 31.53], [-2.87, 8.01, 30.56], [-5.08, 8.77, 30.13], [-0.83, 7.4, 41.46], [-6.76, 7.11, 40.52], [-6.11, 4.94, 39.74], [-6.75, 7.12, 38.18], [-6.1, 4.94, 37.29], [-5.45, 2.77, 36.43], [-6.08, 4.96, 34.85], [-0.83, 7.45, 34.05], [-6.68, 7.2, 33.06], [-5.43, 3.04, 31.72], [-3.61, 4.31, 30.99], [-5.72, 4.8, 30.16]], "relaxed_positions_A": [[-4.21, 6.71, 6.54], [-1.82, 7.5, 6.57], [-4.28, 9.04, 7.27], [-1.85, 5.18, 7.42], [-2.86, 7.62, 8.76], [-0.42, 6.64, 8.76], [-2.75, 5.13, 9.64], [-5.25, 4.15, 9.77], [-4.15, 6.49, 10.99], [-1.93, 7.47, 11.15], [-4.29, 8.99, 11.97], [-1.79, 5.27, 12.12], [-2.92, 7.62, 13.34], [-0.41, 6.64, 13.49], [-2.76, 5.11, 14.32], [-5.27, 4.14, 14.47], [-4.14, 6.49, 15.69], [-1.94, 7.46, 15.84], [-4.29, 8.99, 16.67], [-1.79, 5.27, 16.82], [-2.92, 7.62, 18.04], [-0.41, 6.64, 18.19], [-2.76, 5.11, 19.02], [-5.27, 4.14, 19.17], [-4.14, 6.49, 20.39], [-1.94, 7.46, 20.54], [-4.29, 8.99, 21.37], [-1.79, 5.27, 21.52], [-2.92, 7.62, 22.74], [-0.41, 6.64, 22.89], [-2.77, 5.11, 23.72], [-5.25, 4.13, 23.85], [-4.14, 6.47, 25.08], [-1.93, 7.48, 25.24], [-4.31, 8.97, 26.07], [-1.79, 5.27, 26.2], [-2.9, 7.56, 27.42], [-0.5, 6.66, 27.79], [-2.88, 5.22, 28.33], [-5.37, 4.36, 28.56], [0.49, 2.01, 6.54], [-6.52, 7.5, 6.57], [0.42, 4.34, 7.27], [-6.55, 5.18, 7.42], [1.84, 2.91, 8.76], [-5.13, 6.64, 8.76], [-7.45, 5.13, 9.64], [-5.25, 8.85, 9.77], [0.55, 1.79, 10.99], [-6.64, 7.47, 11.15], [0.41, 4.29, 11.97], [-6.49, 5.27, 12.12], [1.79, 2.92, 13.34], [-5.11, 6.64, 13.49], [-7.46, 5.11, 14.32], [4.14, 4.14, 14.47], [0.56, 1.79, 15.69], [2.76, 2.76, 15.84], [0.41, 4.29, 16.67], [-6.49, 5.27, 16.82], [1.79, 2.92, 18.04], [-5.11, 6.64, 18.19], [-7.46, 5.11, 19.02], [4.14, 4.14, 19.17], [0.56, 1.79, 20.39], [2.76, 2.76, 20.54], [0.41, 4.29, 21.37], [-6.49, 5.27, 21.52], [1.79, 2.92, 22.74], [-5.11, 6.64, 22.89], [-7.46, 5.11, 23.73], [4.13, 4.13, 23.85], [0.54, 1.78, 25.07], [2.75, 2.77, 25.2], [0.42, 4.3, 26.1], [-6.49, 5.27, 26.12], [1.83, 2.84, 27.38], [-5.12, 6.63, 27.68], [-7.69, 5.23, 28.2], [4.14, 4.28, 28.46], [0.49, 6.71, 6.54], [-1.82, 2.8, 6.57], [-4.28, 4.34, 7.27], [2.85, 5.18, 7.42], [-2.86, 2.91, 8.76], [-0.42, 1.94, 8.76], [1.95, 5.13, 9.64], [-0.55, 4.15, 9.77], [0.55, 6.49, 10.99], [-1.93, 2.77, 11.15], [-4.29, 4.29, 11.97], [2.92, 5.27, 12.12], [-2.92, 2.92, 13.34], [-0.41, 1.94, 13.49], [1.94, 5.11, 14.32], [-0.56, 4.14, 14.47], [0.56, 6.49, 15.69], [-1.94, 2.76, 15.84], [-4.29, 4.29, 16.67], [2.92, 5.27, 16.82], [-2.92, 2.92, 18.04], [-0.41, 1.94, 18.19], [1.94, 5.11, 19.02], [-0.56, 4.14, 19.17], [0.56, 6.49, 20.39], [-1.94, 2.76, 20.54], [-4.29, 4.29, 21.37], [2.92, 5.27, 21.52], [-2.92, 2.92, 22.74], [-0.41, 1.94, 22.89], [1.92, 5.12, 23.73], [-0.57, 4.14, 23.88], [0.55, 6.51, 25.09], [-1.98, 2.82, 25.29], [-4.29, 4.27, 26.12], [2.87, 5.29, 26.15], [-2.96, 2.85, 27.54], [-0.42, 1.91, 27.58], [1.79, 5.14, 28.32], [-0.52, 4.14, 28.51], [-8.35, 5.5, 41.36], [-0.18, 5.21, 40.42], [0.47, 3.04, 39.64], [-0.17, 5.22, 38.07], [0.48, 3.05, 37.19], [-8.27, 5.58, 36.33], [0.5, 3.06, 34.79], [-8.26, 5.58, 33.95], [-0.08, 5.29, 33.29], [-8.25, 5.54, 31.51], [-6.69, 7.18, 30.57], [0.21, 3.45, 29.91], [-1.77, 3.62, 41.36], [-3.0, 8.03, 40.42], [-2.35, 5.86, 39.64], [-2.99, 8.04, 38.07], [-2.34, 5.87, 37.19], [-1.69, 3.7, 36.33], [-2.36, 5.86, 34.81], [-1.66, 3.66, 34.02], [-2.94, 8.14, 33.14], [-1.38, 3.79, 31.69], [-0.06, 5.57, 30.9], [-2.23, 6.04, 31.89], [1.99, 4.56, 41.36], [-3.94, 4.27, 40.42], [-3.29, 2.1, 39.64], [-3.93, 4.28, 38.07], [-3.28, 2.11, 37.19], [2.07, 4.64, 36.33], [-3.28, 2.11, 34.8], [2.1, 4.62, 33.98], [-3.88, 4.36, 33.35], [2.07, 4.59, 31.55], [-1.05, 1.62, 30.69], [-3.04, 2.21, 31.86], [-4.59, 6.44, 41.36], [-1.12, 1.45, 40.42], [-5.17, 8.68, 39.64], [-1.11, 1.46, 38.07], [-5.16, 8.69, 37.19], [-4.51, 6.52, 36.33], [-5.15, 8.71, 34.78], [-4.55, 6.56, 33.98], [-0.99, 1.52, 33.14], [-4.59, 6.53, 31.51], [-2.86, 8.06, 30.66], [-5.06, 8.76, 30.15], [-0.83, 7.38, 41.36], [-6.76, 7.09, 40.42], [-6.11, 4.92, 39.64], [-6.75, 7.1, 38.07], [-6.1, 4.93, 37.19], [-5.45, 2.76, 36.33], [-6.1, 4.95, 34.79], [-0.81, 7.47, 34.03], [-6.7, 7.17, 33.07], [-5.4, 3.02, 31.71], [-3.62, 4.31, 31.02], [-5.72, 4.83, 30.16]], "largest_force_eV_per_A": 0.059}, "notes_on_the_results": {"warnings": ["Alone, the slab of RuSi has states deep in its gap, as a face that isn't fully reconstructed does. Its bare levels, the dipole and the work may therefore be far from a real surface's, and so may the line-up where the crystals hardly bond.", "The Fermi level has reached r²SCAN's own valence band, whose carriers hold it back, so the barriers are less sure. The edges are read just behind the relaxed atoms.", "The joined cell has rearranged, moving an atom of H in PrH₂ by 2.0 Å, and another search could end elsewhere."]}, "run_times": ["structure search with the learned potential PET-MAD and D3 (180 atoms): 359 s on 16 vCPUs (AMD EPYC).", "r²SCAN+rVV10 potentials and edges of a bulk crystal in our DFT code (8 atoms): 6 s on 16 vCPUs (AMD EPYC).", "HSE06 band edges of a bulk crystal in our DFT code (8 atoms): 9 s on 16 vCPUs (AMD EPYC).", "r²SCAN+rVV10 relaxation of a slab in our DFT code, 3 runs (60 to 180 atoms): 90 to 646 s each on 16 vCPUs (Intel Xeon).", "r²SCAN+rVV10 single point of a slab in our DFT code (180 atoms): 244 s on 60 vCPUs (Intel Xeon).", "r²SCAN+rVV10 single point of a slab in our DFT code, 2 runs (60 to 120 atoms): 86 to 324 s each on 16 vCPUs (Intel Xeon)."]}